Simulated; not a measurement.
{"material": "Pm-3m VTc(110) on I-42d CuBS₂(101)", "family": "metals on semiconductors and insulators", "design": {"substrate": "CuBS2", "film": "VTc", "fit": 1}, "method": "One abrupt interface between two stoichiometric slabs in vacuum, at 0 K, with the film strained to the substrate. Indices are on the axes of each space group's standard setting. Each crystal was relaxed beforehand in r²SCAN+rVV10 in VASP. The learned potential PET-MAD ranked its faces and endings, and with D3 chose the arrangement, and but for magnetic metals and some other magnets set the film's thinning and inner displacements and each slab's far face, which DFT holds as they are. r²SCAN+rVV10 in our DFT code (PAW, 480 eV, dipole correction) relaxed up to 6 Å on each side of the interface, and the same atoms of each slab alone, for up to three pairs of endings. The values are those of the pair with the highest work of separation less the cost of its two cuts, which is the potential's less what the bare slabs gain in DFT. Band edges are those of the unstrained bulk crystals in HSE06, plus any spin–orbit shift from r²SCAN in VASP, lined up by the atoms' potentials in each slab's middle, and followed to the interface along any field there.", "check_against_measurements": {"summary": "The barriers were compared with published measurements on 249 pairs, whatever face was measured and with a pair's two barriers related by its measured gap, and were 0.45 eV off for electrons and 0.53 for holes (root mean square), with the largest misses on wide gaps. Their differences between two substrates under one metal beat predicting none, though for electrons only narrowly without the gaps of over 5 eV, but those between two metals on one substrate didn't: they were 0.44 eV off against 0.38, though 70% of those measured at 0.2 eV or more had the right sign. The works were compared with those of 62 pairs, mostly from liquid drops on ceramics or glass and then raised by 28% (the median by which the solid metals' calculated surface energies exceed their liquids' measured surface tensions), and were 0.76 J/m² too high on average, most of all on nitrides, SiC and diamond, and their differences were worse than predicting none (1.04 against 0.54 J/m²). The dipole is unchecked. Where two metals' barriers were calculated to differ by 0.65 eV or more, the measured difference was typically a third of that, so a ranking of metals is the calculation's, and may not hold in real contacts. The 25 electron barriers that were calculated at 0.6 eV or less, with 1.5 eV or more for holes, were 0.5 eV too low on average. About a fifth of the library was added after this comparison: most of its magnets, ordered alloys and semimetals, every crystal of over 24 atoms, and those with Pr, Nd or a noble gas. Eleven electron barriers with those metals, seven of them Cr's, were then 0.77 eV off, or 0.43 without Cr on BN, which was 2.2 eV too low. Three more were stopped unfinished.", "properties": {"electron barrier": {"bar": "missed, with an error in a change of substrate of 0.63 eV, against a bar of 0.40 and 1.31 for predicting no change", "least_change_taken_as_resolved": "0.65 eV"}, "hole barrier": {"bar": "missed, with an error in a change of substrate of 0.80 eV, against a bar of 0.40 and 1.71 for predicting no change", "least_change_taken_as_resolved": "0.8 eV"}}, "failed": {"a barrier's change between two metals on one substrate": "an error of 0.44 eV, against a bar of 0.40 and 0.38 for predicting no change", "work of separation": "an error in a change of 1.04 J/m², against a bar of 0.45 and 0.54 for predicting no change"}}, "known_limit": "Against measurements of liquid metals on crystals with a gap, this method's works of separation did worse than predicting no change. They are those of ideal, clean faces, and can be many times the measured ones, above all on diamond, SiC and nitrides. Our DFT code often warns that a k-mesh, which is shifted off Γ, lacks the crystal's symmetry. For 107 bulk crystals with that warning, the HSE06 gaps were within 0.1 eV of VASP's. Its effect on the slabs is untested.", "warnings": ["Nothing tests how far the two crystals would react in time, or whether this interface could be grown. Other faces, endings or oxygen contents can give very different values."], "caution": "Some of these results are doubtful; see the notes after them.", "substrate": {"formula": "CuBS2", "space_group": "I-42d", "lattice_lengths_A": [4.974, 4.974, 9.012], "face": "(101)", "cells_in_the_ending": 1, "outer_planes_before_relaxing": "Cu, S at 0.5 Å, Cu at 1.1 Å, S at 1.9 Å", "on_the_relaxed_bare_face": "each element's outermost atom lies at a depth of 0.0 Å for S, 0.1 Å for Cu and 1.8 Å for B", "hse06_gap_eV": 2.74, "r2scan_rvv10_gap_without_spin_orbit_coupling_eV": 1.91, "spin_orbit_coupling_included": true, "bare_ionisation_energy_eV": 5.6, "bare_electron_affinity_eV": 2.87}, "film": {"formula": "VTc", "space_group": "Pm-3m", "lattice_lengths_A": [3.003, 3.003, 3.003], "face": "(110)", "cells_in_the_ending": 1, "outer_planes_before_relaxing": "VTc, VTc at 2.1 Å", "on_the_relaxed_bare_face": "each element's outermost atom lies at a depth of 0.0 Å for V and 0.0 Å for Tc", "note": "The lattice lengths are the unstrained crystal's, and the bare levels the strained film's.", "bare_work_function_eV": 4.84}, "fit": "6 cells of VTc(110) on 3 of CuBS₂(101), with [2-2-1] along [1-3-1], in 76.8 Å² and 192 atoms; the film is strained by +1.4% and −1.1% in the plane and +0.1% along its normal", "values": {"electron_barrier_eV": 1.29, "hole_barrier_eV": 1.45, "work_of_separation_J_per_m2": 2.62, "shortest_distance_across_A": 2.34, "interface_dipole_eV": 0.68}, "standard_errors": {}, "definitions": {"electron_barrier_eV": "The substrate's conduction edge less the Fermi level.", "hole_barrier_eV": "The Fermi level less the substrate's valence edge.", "work_of_separation_J_per_m2": "The energy to part the interface into two relaxed slabs, with the film still strained.", "shortest_distance_across_A": "The shortest distance between an atom of the substrate and one of the film.", "interface_dipole_eV": "How far joining raises the film's levels against the substrate's, from where a common vacuum level puts them."}, "search": ["the learned potential PET-MAD, with D3's dispersion, relaxed 32 placings of 2 pairs of endings, and has a work of separation of 2.68 J/m² for this one", "CuBS₂ ends, before relaxing and in one cell of its face, in Cu, S at 0.5 Å, Cu at 1.1 Å, S at 1.9 Å", "VTc ends, before relaxing and in one cell of its face, in VTc, VTc at 2.1 Å"], "other_endings": ["in the same DFT with CuBS₂ ending in S, B at 0.3 Å, S at 0.9 Å, B at 1.4 Å, which ranks 0.13 J/m² behind: electron barrier 1.23 eV, hole barrier 1.51 eV, dipole −0.04 eV and work of separation 2.49 J/m², with a bare ionisation energy of 6.38 eV for CuBS₂ and V–B nearest across (its joined cell's furthest atom, of B, moved 1.48 Å; less sure, for a rearranged joined cell and the start of a reaction or of mixing)"], "bonding": "shortest distance across 2.34 Å (V–Cu, the film's atom first); contacts within 1.17 times their covalent radii and 0.7 Å of both atoms' shortest: V–Cu 14.3 per nm² at 2.34–3.06 Å, V–S 6.5 per nm² at 2.36–2.67 Å, Tc–S 5.2 per nm² at 2.39–2.48 Å, Tc–Cu 13.0 per nm² at 2.45–2.90 Å", "structure": {"cell_A": [[7.462, 5.147, 0.0], [-7.462, 5.147, 0.0], [0.0, 0.0, 46.08]], "symbols": "S B S B S Cu S Cu S B S B S Cu S Cu S B S B S Cu S Cu S B S B S Cu S Cu S B S B S Cu S Cu S B S B S Cu S Cu S B S B S Cu S Cu S B S B S Cu S Cu S B S B S Cu S Cu S B S B S Cu S Cu S B S B S Cu S Cu S B S B S Cu S Cu S B S B S Cu S Cu S B S B S Cu S Cu S B S B S Cu S Cu V Tc V Tc V Tc V Tc V Tc V Tc V Tc V Tc V Tc V Tc V Tc V Tc V Tc V Tc V Tc V Tc V Tc V Tc V Tc V Tc V Tc V Tc V Tc V Tc V Tc V Tc V Tc V Tc V Tc V Tc V Tc V Tc V Tc V Tc V Tc V Tc", "substrate_atoms": 120, "positions_from_the_learned_potential_A": [[-3.76, 3.15, 6.59], [-4.71, 4.5, 7.41], [0.98, 6.21, 7.22], [-0.02, 7.71, 7.9], [1.17, 9.3, 8.24], [2.42, 5.88, 8.97], [-0.97, 7.39, 9.56], [-4.97, 3.86, 10.05], [1.24, 5.57, 10.86], [-0.0, 7.02, 11.18], [0.98, 8.61, 11.72], [0.0, 10.2, 12.26], [-1.24, 6.52, 12.58], [2.49, 8.23, 13.35], [-3.47, 4.67, 13.9], [0.0, 6.26, 14.44], [1.24, 7.97, 15.21], [-0.0, 9.43, 15.53], [-1.51, 5.87, 16.07], [2.49, 7.46, 16.62], [-3.73, 3.77, 16.93], [0.0, 5.49, 17.71], [1.51, 7.07, 18.25], [0.0, 8.66, 18.8], [-1.24, 5.23, 19.57], [2.49, 6.69, 19.88], [-3.99, 3.13, 20.43], [-4.97, 4.72, 20.97], [1.24, 6.18, 21.29], [0.0, 7.89, 22.06], [-5.92, 4.32, 22.62], [2.46, 5.92, 23.16], [-1.32, 7.58, 23.91], [-4.96, 3.95, 24.26], [0.98, 5.51, 24.85], [-0.05, 7.11, 25.25], [1.15, 8.59, 25.57], [-2.95, 5.18, 26.94], [-0.77, 6.72, 27.13], [2.33, 7.88, 27.22], [-1.28, 8.29, 6.59], [5.24, 4.5, 7.41], [-4.0, 6.21, 7.22], [2.46, 2.56, 7.9], [3.65, 4.15, 8.24], [-2.55, 5.88, 8.97], [1.52, 2.24, 9.56], [4.98, 3.86, 10.05], [-3.73, 5.57, 10.86], [2.48, 1.87, 11.18], [3.47, 3.47, 11.72], [2.49, 5.06, 12.26], [1.24, 1.37, 12.58], [-2.49, 8.23, 13.35], [6.48, 4.67, 13.9], [-4.97, 6.26, 14.44], [3.73, 2.82, 15.21], [2.49, 4.28, 15.53], [0.98, 0.72, 16.07], [-2.49, 7.46, 16.62], [-1.24, 8.92, 16.93], [-4.97, 5.49, 17.71], [-3.47, 7.07, 18.25], [2.49, 3.51, 18.8], [-6.22, 5.23, 19.57], [-2.49, 6.69, 19.88], [-1.51, 8.28, 20.43], [4.97, 4.72, 20.97], [-3.73, 6.18, 21.29], [2.49, 2.74, 22.06], [4.0, 4.36, 22.57], [-2.6, 5.87, 23.2], [1.2, 2.45, 23.9], [4.98, 3.97, 24.17], [-4.04, 5.55, 24.97], [2.41, 2.06, 25.32], [3.58, 3.6, 25.44], [-0.26, 9.87, 26.91], [1.78, 2.09, 27.21], [4.8, 3.73, 27.18], [1.21, 3.15, 6.59], [0.27, 4.5, 7.41], [-1.51, 1.06, 7.22], [-2.51, 2.56, 7.9], [-1.32, 4.15, 8.24], [-0.06, 0.73, 8.97], [4.0, 7.39, 9.56], [0.01, 3.86, 10.05], [6.22, 5.57, 10.86], [-2.49, 1.87, 11.18], [-1.51, 3.47, 11.72], [-2.49, 5.06, 12.26], [3.73, 6.52, 12.58], [-0.0, 3.08, 13.35], [1.51, 4.67, 13.9], [4.97, 6.26, 14.44], [-1.24, 2.82, 15.21], [-2.49, 4.28, 15.53], [3.47, 5.87, 16.07], [-0.0, 2.31, 16.62], [1.24, 3.77, 16.93], [4.97, 5.49, 17.71], [-0.98, 1.93, 18.25], [-2.49, 3.51, 18.8], [3.73, 5.23, 19.57], [-0.0, 1.54, 19.88], [0.98, 3.13, 20.43], [-0.0, 4.72, 20.97], [-1.24, 1.03, 21.29], [-2.49, 2.74, 22.06], [-0.98, 4.35, 22.57], [-0.02, 0.71, 23.14], [3.72, 7.58, 24.01], [0.01, 3.95, 24.16], [6.04, 5.46, 24.85], [-2.37, 1.95, 25.32], [-1.31, 3.52, 25.45], [2.12, 5.06, 26.9], [4.72, 6.72, 27.26], [-0.38, 4.35, 27.22], [-0.37, 1.83, 39.49], [2.11, 2.68, 39.46], [0.87, 3.55, 37.46], [0.87, 0.97, 37.44], [-0.37, 1.83, 35.34], [2.11, 2.69, 35.35], [0.86, 3.54, 33.25], [0.87, 0.97, 33.24], [-0.38, 1.84, 31.09], [2.12, 2.66, 31.12], [0.97, 3.53, 29.04], [0.82, 0.9, 29.03], [4.6, 3.54, 39.49], [-0.37, 9.55, 39.46], [5.84, 5.26, 37.46], [-1.62, 7.83, 37.44], [4.6, 3.54, 35.34], [-0.37, 9.55, 35.35], [5.85, 5.27, 33.25], [-1.61, 7.84, 33.25], [4.61, 3.55, 31.16], [-0.38, 9.55, 31.15], [5.83, 5.3, 28.99], [-1.53, 7.86, 29.07], [-5.35, 5.26, 39.49], [-2.86, 6.11, 39.46], [-4.11, 6.98, 37.46], [-4.1, 4.4, 37.44], [-5.35, 5.26, 35.34], [-2.86, 6.12, 35.35], [-4.11, 6.97, 33.25], [-4.1, 4.4, 33.24], [-5.34, 5.27, 31.12], [-2.84, 6.14, 31.15], [-4.07, 6.97, 28.97], [-4.12, 4.41, 29.15], [-0.37, 6.97, 39.49], [2.11, 7.83, 39.46], [0.87, 8.69, 37.46], [0.87, 6.12, 37.44], [-0.37, 6.97, 35.34], [2.11, 7.83, 35.35], [0.87, 8.7, 33.26], [0.87, 6.11, 33.25], [-0.36, 6.97, 31.16], [2.08, 7.81, 31.15], [0.87, 8.75, 29.1], [0.84, 6.13, 28.91], [-2.86, 3.54, 39.49], [-0.37, 4.4, 39.46], [-1.62, 5.26, 37.46], [-1.62, 2.69, 37.44], [-2.86, 3.54, 35.34], [-0.37, 4.4, 35.35], [-1.62, 5.25, 33.25], [-1.61, 2.69, 33.24], [-2.86, 3.54, 31.12], [-0.34, 4.42, 31.12], [-1.67, 5.29, 29.11], [-1.61, 2.76, 29.06], [2.11, 5.26, 39.49], [4.6, 6.11, 39.46], [3.36, 6.98, 37.46], [3.36, 4.4, 37.44], [2.12, 5.26, 35.34], [4.6, 6.12, 35.35], [3.36, 6.98, 33.26], [3.36, 4.4, 33.24], [2.11, 5.25, 31.17], [4.61, 6.13, 31.16], [3.31, 6.91, 29.12], [3.34, 4.41, 29.18]], "relaxed_positions_A": [[-3.76, 3.15, 6.59], [-4.71, 4.5, 7.41], [0.98, 6.21, 7.22], [-0.02, 7.71, 7.9], [1.17, 9.3, 8.24], [2.42, 5.88, 8.97], [-0.97, 7.39, 9.56], [-4.97, 3.86, 10.05], [1.24, 5.57, 10.86], [-0.0, 7.02, 11.18], [0.98, 8.61, 11.72], [0.0, 10.2, 12.26], [-1.24, 6.52, 12.58], [2.49, 8.23, 13.35], [-3.47, 4.67, 13.9], [0.0, 6.26, 14.44], [1.24, 7.97, 15.21], [0.0, 9.43, 15.53], [-1.51, 5.87, 16.07], [2.49, 7.46, 16.62], [-3.73, 3.77, 16.93], [0.0, 5.49, 17.71], [1.51, 7.07, 18.25], [0.0, 8.66, 18.8], [-1.24, 5.23, 19.57], [2.49, 6.69, 19.88], [-3.99, 3.13, 20.43], [-4.97, 4.72, 20.97], [1.24, 6.18, 21.29], [0.0, 7.89, 22.06], [-5.92, 4.32, 22.62], [2.47, 5.92, 23.16], [-1.3, 7.58, 23.9], [-4.96, 3.96, 24.27], [0.99, 5.51, 24.82], [-0.04, 7.11, 25.27], [1.17, 8.59, 25.59], [-3.07, 5.22, 26.99], [-0.74, 6.7, 27.13], [2.37, 7.83, 27.23], [-1.28, 8.29, 6.59], [5.24, 4.5, 7.41], [-4.0, 6.21, 7.22], [2.46, 2.56, 7.9], [3.65, 4.15, 8.24], [-2.55, 5.88, 8.97], [1.52, 2.24, 9.56], [4.98, 3.86, 10.05], [-3.73, 5.57, 10.86], [2.48, 1.87, 11.18], [3.47, 3.47, 11.72], [2.49, 5.06, 12.26], [1.24, 1.37, 12.58], [-2.49, 8.23, 13.35], [6.48, 4.67, 13.9], [-4.97, 6.26, 14.44], [3.73, 2.82, 15.21], [2.49, 4.28, 15.53], [0.98, 0.72, 16.07], [-2.49, 7.46, 16.62], [-1.24, 8.92, 16.93], [-4.97, 5.49, 17.71], [-3.47, 7.07, 18.25], [2.49, 3.51, 18.8], [-6.22, 5.23, 19.57], [-2.49, 6.69, 19.88], [-1.51, 8.28, 20.43], [4.97, 4.72, 20.97], [-3.73, 6.18, 21.29], [2.49, 2.74, 22.06], [4.0, 4.35, 22.57], [-2.58, 5.88, 23.2], [1.22, 2.45, 23.89], [4.99, 3.97, 24.18], [-4.03, 5.55, 24.94], [2.42, 2.06, 25.33], [3.61, 3.6, 25.45], [-0.27, 9.89, 26.93], [1.78, 2.07, 27.22], [4.8, 3.82, 27.21], [1.21, 3.15, 6.59], [0.27, 4.5, 7.41], [-1.51, 1.06, 7.22], [-2.51, 2.56, 7.9], [-1.32, 4.15, 8.24], [-0.06, 0.73, 8.97], [4.0, 7.39, 9.56], [0.01, 3.86, 10.05], [6.22, 5.57, 10.86], [-2.49, 1.87, 11.18], [-1.51, 3.47, 11.72], [-2.49, 5.06, 12.26], [3.73, 6.52, 12.58], [0.0, 3.08, 13.35], [1.51, 4.67, 13.9], [4.97, 6.26, 14.44], [-1.24, 2.82, 15.21], [-2.49, 4.28, 15.53], [3.47, 5.87, 16.07], [0.0, 2.31, 16.62], [1.24, 3.77, 16.93], [4.97, 5.49, 17.71], [-0.98, 1.93, 18.25], [-2.49, 3.51, 18.8], [3.73, 5.23, 19.57], [0.0, 1.54, 19.88], [0.98, 3.13, 20.43], [0.0, 4.72, 20.97], [-1.24, 1.03, 21.29], [-2.49, 2.74, 22.06], [-0.99, 4.35, 22.57], [-0.01, 0.72, 23.14], [3.73, 7.59, 23.99], [0.01, 3.95, 24.16], [6.05, 5.46, 24.83], [-2.37, 1.95, 25.32], [-1.29, 3.5, 25.46], [2.06, 5.06, 26.91], [4.7, 6.69, 27.26], [-0.49, 4.36, 27.28], [-0.39, 1.81, 39.55], [2.09, 2.67, 39.53], [0.85, 3.53, 37.53], [0.85, 0.96, 37.5], [-0.39, 1.81, 35.41], [2.09, 2.67, 35.41], [0.84, 3.52, 33.29], [0.84, 0.95, 33.29], [-0.4, 1.82, 31.14], [2.09, 2.65, 31.17], [0.92, 3.51, 29.07], [0.8, 0.89, 29.06], [4.58, 3.53, 39.55], [-0.4, 9.53, 39.53], [5.82, 5.25, 37.53], [-1.64, 7.82, 37.5], [4.58, 3.53, 35.41], [-0.4, 9.53, 35.41], [5.83, 5.25, 33.29], [-1.63, 7.82, 33.3], [4.58, 3.53, 31.2], [-0.4, 9.53, 31.17], [5.84, 5.3, 29.03], [-1.59, 7.83, 29.09], [-5.37, 5.24, 39.55], [-2.88, 6.1, 39.53], [-4.13, 6.96, 37.53], [-4.13, 4.39, 37.5], [-5.37, 5.24, 35.41], [-2.88, 6.1, 35.41], [-4.13, 6.96, 33.29], [-4.13, 4.38, 33.28], [-5.36, 5.26, 31.15], [-2.87, 6.13, 31.19], [-4.1, 6.94, 28.99], [-4.14, 4.39, 29.16], [-0.39, 6.96, 39.55], [2.09, 7.82, 39.53], [0.85, 8.68, 37.53], [0.85, 6.1, 37.5], [-0.39, 6.96, 35.41], [2.09, 7.82, 35.41], [0.85, 8.68, 33.29], [0.85, 6.1, 33.29], [-0.39, 6.96, 31.2], [2.06, 7.79, 31.17], [0.88, 8.72, 29.09], [0.82, 6.09, 28.95], [-2.88, 3.53, 39.55], [-0.4, 4.38, 39.53], [-1.64, 5.25, 37.53], [-1.64, 2.67, 37.5], [-2.88, 3.53, 35.41], [-0.4, 4.39, 35.41], [-1.64, 5.24, 33.29], [-1.63, 2.68, 33.29], [-2.9, 3.52, 31.16], [-0.38, 4.4, 31.16], [-1.73, 5.27, 29.16], [-1.63, 2.72, 29.09], [2.09, 5.24, 39.55], [4.58, 6.1, 39.53], [3.33, 6.96, 37.53], [3.33, 4.39, 37.5], [2.09, 5.24, 35.41], [4.58, 6.1, 35.41], [3.34, 6.96, 33.3], [3.33, 4.38, 33.3], [2.1, 5.22, 31.22], [4.58, 6.1, 31.21], [3.31, 6.89, 29.16], [3.31, 4.38, 29.2]], "largest_force_eV_per_A": 0.052}, "notes_on_the_results": {"warnings": ["The joined cell has rearranged, moving an atom of Cu in CuBS₂ by 1.3 Å, and another search could end elsewhere."]}, "run_times": ["structure search with the learned potential PET-MAD and D3 (192 atoms): 517 s on 16 vCPUs (AMD EPYC).", "r²SCAN+rVV10 potentials and edges of a bulk crystal in our DFT code (8 atoms): 5 s on 16 vCPUs (AMD EPYC).", "HSE06 band edges of a bulk crystal in our DFT code (8 atoms): 9 s on 16 vCPUs (AMD EPYC).", "r²SCAN+rVV10 relaxation of a slab in our DFT code, 5 runs (72 to 192 atoms): 38 to 731 s each on 16 vCPUs (AMD EPYC, Intel Xeon).", "r²SCAN+rVV10 single point of a slab in our DFT code, 2 runs (192 atoms): 295 to 429 s each on 60 vCPUs (Intel Xeon).", "r²SCAN+rVV10 single point of a slab in our DFT code, 3 runs (72 to 120 atoms): 119 to 143 s each on 16 vCPUs (Intel Xeon)."]}